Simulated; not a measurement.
{"formula": "YAuGa", "space_group": "Imm2", "property": "plasma frequency and Fermi velocity", "method": {"name": "r²SCAN", "program": "The DFT code and BoltzTraP2 26.3.1", "known_error": "In our tests on 28 metals, its plasma frequencies missed the measured ones by 13% in the median and were mostly too high, most of all in the magnets Fe and FeSn, at 1.7 and 2.6 times the measured."}, "notes": ["BoltzTraP2 interpolated the bands from 317 irreducible k-points. The sums over the Fermi surface are at 300 K, without spin–orbit coupling. The plasma frequency is Drude's, unscreened. All electrons are taken to have one mean free path λ, which isn't calculated. Correlations that make electrons heavier are left out."], "structure": {"cell": {"a": 4.492, "b": 7.075, "c": 7.771}, "sites": [["Y", "2a", 0, 0, 0], ["Y", "2b", 0, 0.5, 0.0524], ["Au", "4d", 0, 0.2265, 0.3613], ["Ga", "4d", 0, 0.3011, 0.6931]], "relaxed_in": "r²SCAN", "starting_structure": "a guess, made by putting other elements into another crystal's structure, and relaxing or resizing it with learned potentials"}, "values": {"plasma_frequency_eV": 3.97, "rms_fermi_velocity_1e5_m_per_s": 6.46, "resistivity_times_mean_free_path_1e-16_ohm_m2": 21.4, "lowest_plasma_frequency_eV": 3.76, "highest_plasma_frequency_eV": 4.15, "resistivity_times_mean_free_path_along_best_axis_1e-16_ohm_m2": 16.2, "resistivity_times_mean_free_path_along_worst_axis_1e-16_ohm_m2": 26.9}, "ground_state": {"method": "r²SCAN", "program": "dft", "energy_above_hull_meV_per_atom": 0, "magnetic_order": "none"}, "notes_on_the_results": {"notes": ["The plasma frequency is 4.15 eV along b, 4.00 along a and 3.76 along c, with a root mean square of 3.97. On their own k-mesh, these sums have 0.30 states per eV and atom at the Fermi level.", "The resistivity times λ is 16.2 × 10⁻¹⁶ Ω m² along b, 24.3 along a and 26.9 along c, with a harmonic mean of 21.4."]}, "run_times": {"this_property": ["r²SCAN single point with band energies (6 atoms, 360 k-points, bands at 106 k-points): 17 s on 4 vCPUs (AMD EPYC).", "r²SCAN single point with band energies, 2 runs (6 atoms, 360 k-points): 14 s (bands at 320 k-points) and 16 s (bands at 317 k-points) on 16 vCPUs (AMD EPYC).", "BoltzTraP2, band interpolation and Boltzmann transport, 2 runs (6 atoms, 4 bands): 6 s (106 irreducible k-points) and 9 s (317 irreducible k-points) on 4 vCPUs (AMD EPYC).", "Together these used 10 vCPU-minutes."]}}